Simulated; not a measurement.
{"material": "amorphous Al₄₂Si₄₁Ta₁₇ oxide", "family": "silicate, aluminate and oxynitride glasses", "design": {"Al": 42, "Mg": 0, "Sr": 0, "La": 0, "Y": 0, "Sc": 0, "Ta": 17, "Ti": 0, "nitrogen": 0}, "nominal_atomic_percent": {"Al": 14.61, "Si": 14.26, "Ta": 5.91, "O": 65.22}, "method": "One small cell of this glass, which a learned potential quenched from the melt. r²SCAN in the DFT code relaxed the atoms without spin, in a cell whose volume the potential had set, and HSE06 was run on the result. A gap lies between a cell's highest filled and lowest empty levels at Γ, so tail and defect states count. The formation energy is from the elements' crystals and O₂ and N₂ molecules, with no correction. The quench is many orders of magnitude faster than any real melt's, and the glass has no hydrogen or pores, so a deposited film may be denser or lighter. This composition may crystallise or unmix when it is really melted.", "check_against_measurements": "None of these values has been checked against measurements.", "atoms_in_the_cell": {"Al": 12, "O": 52, "Si": 12, "Ta": 4}, "shows_crystalline_order": false, "formation_energy_ev_per_atom": -2.97, "r2scan_gap_ev": 4.419, "hse06_gap_ev": 5.682, "relaxation": {"converged": true, "steps": 9, "energy_change_ev": -0.17, "largest_force_left_ev_per_angstrom": 0.048}, "structure_from_the_learned_potential": {"cubic_cell_side_angstrom": 10.448, "positions_angstrom": {"Al": [[1.742, 3.029, 9.384], [8.893, 1.968, 9.338], [9.361, 10.392, 6.815], [0.064, 7.817, 7.27], [0.74, 0.1, 9.134], [6.971, 1.893, 4.532], [3.15, 5.977, 3.624], [7.863, 5.903, 0.633], [5.02, 5.411, 7.871], [9.434, 10.091, 1.162], [6.595, 8.774, 0.419], [3.134, 0.887, 7.625]], "O": [[7.087, 2.11, 9.306], [2.571, 8.291, 1.559], [9.69, 5.598, 0.692], [1.538, 1.494, 8.34], [1.321, 6.736, 7.532], [10.073, 0.605, 5.38], [3.124, 2.248, 10.062], [9.987, 0.801, 2.612], [4.426, 4.624, 6.436], [5.574, 2.94, 4.329], [1.068, 9.409, 3.793], [7.35, 7.317, 10.094], [4.212, 8.844, 9.887], [4.825, 0.993, 8.177], [9.193, 3.018, 1.435], [5.442, 8.096, 1.503], [3.763, 6.796, 8.303], [6.697, 0.447, 3.638], [6.411, 6.39, 7.572], [7.404, 4.351, 0.024], [2.274, 4.485, 8.589], [2.399, 7.176, 4.589], [5.254, 4.176, 9.039], [1.871, 9.978, 10.26], [6.581, 8.221, 3.754], [9.027, 7.231, 7.928], [3.256, 1.84, 6.131], [0.631, 3.204, 3.213], [5.416, 2.596, 0.786], [1.208, 3.697, 0.775], [4.804, 6.246, 3.368], [1.686, 6.56, 10.093], [0.083, 9.519, 7.858], [0.308, 7.005, 3.076], [10.076, 3.315, 9.442], [3.954, 0.311, 1.25], [3.117, 2.684, 2.172], [8.494, 2.572, 3.974], [7.827, 9.463, 6.938], [10.413, 7.942, 5.567], [2.825, 4.245, 4.101], [8.755, 1.209, 7.814], [7.187, 6.219, 2.17], [10.24, 8.569, 0.919], [6.731, 1.434, 6.218], [7.047, 9.662, 9.392], [2.96, 9.54, 7.62], [9.78, 0.652, 10.205], [2.179, 5.456, 2.182], [7.726, 9.622, 1.583], [5.485, 8.831, 7.579], [8.884, 9.328, 3.802]], "Si": [[4.049, 8.548, 8.275], [10.18, 10.26, 4.013], [9.655, 2.482, 2.906], [3.176, 9.474, 0.577], [0.967, 7.829, 4.337], [2.201, 6.071, 8.64], [7.367, 9.523, 3.267], [6.213, 3.369, 10.024], [1.953, 3.804, 2.398], [10.063, 4.028, 0.487], [5.961, 7.114, 2.7], [3.923, 1.941, 0.948]], "Ta": [[4.03, 3.289, 5.255], [6.596, 0.567, 7.855], [1.015, 7.206, 1.3], [7.326, 7.905, 8.125]]}}, "structure_relaxed_by_dft": {"cubic_cell_side_angstrom": 10.448, "positions_angstrom": {"Al": [[1.765, 3.0, 9.404], [8.896, 1.983, 9.34], [9.314, 10.375, 6.833], [0.039, 7.801, 7.229], [0.73, 0.084, 9.125], [6.997, 1.951, 4.555], [3.183, 6.001, 3.593], [7.892, 5.899, 0.643], [4.963, 5.355, 7.924], [9.48, 10.118, 1.199], [6.686, 8.783, 0.412], [3.129, 0.855, 7.587]], "O": [[7.088, 2.117, 9.329], [2.531, 8.289, 1.557], [9.711, 5.574, 0.718], [1.535, 1.479, 8.334], [1.221, 6.636, 7.5], [10.011, 0.556, 5.383], [3.15, 2.223, 10.071], [10.012, 0.828, 2.659], [4.45, 4.582, 6.444], [5.546, 2.915, 4.301], [1.157, 9.469, 3.776], [7.441, 7.328, 10.078], [4.071, 8.802, 9.849], [4.819, 0.93, 8.164], [9.22, 3.003, 1.454], [5.489, 8.108, 1.442], [3.682, 6.744, 8.275], [6.852, 0.468, 3.702], [6.392, 6.296, 7.72], [7.36, 4.359, 0.069], [2.277, 4.455, 8.593], [2.473, 7.204, 4.594], [5.192, 4.12, 9.099], [1.814, 10.036, 10.327], [6.568, 8.27, 3.731], [8.923, 7.273, 7.735], [3.275, 1.835, 6.108], [0.647, 3.249, 3.223], [5.423, 2.551, 0.834], [1.234, 3.676, 0.773], [4.833, 6.253, 3.298], [1.641, 6.588, 10.054], [0.02, 9.491, 7.887], [0.383, 7.058, 3.093], [10.056, 3.33, 9.458], [3.952, 0.283, 1.251], [3.13, 2.664, 2.195], [8.523, 2.65, 4.01], [7.724, 9.541, 6.94], [0.046, 8.071, 5.546], [2.846, 4.26, 4.081], [8.767, 1.228, 7.819], [7.253, 6.294, 2.17], [10.235, 8.569, 0.901], [6.702, 1.547, 6.258], [6.963, 9.65, 9.361], [2.897, 9.516, 7.604], [9.767, 0.661, 10.213], [2.2, 5.466, 2.156], [7.754, 9.672, 1.571], [5.417, 8.693, 7.559], [8.974, 9.252, 3.69]], "Si": [[3.983, 8.506, 8.246], [10.213, 10.229, 4.025], [9.676, 2.511, 2.943], [3.141, 9.481, 0.565], [1.06, 7.893, 4.331], [2.135, 6.039, 8.619], [7.432, 9.53, 3.265], [6.187, 3.353, 10.078], [1.99, 3.819, 2.421], [10.094, 4.005, 0.506], [5.986, 7.153, 2.671], [3.921, 1.913, 0.966]], "Ta": [[4.028, 3.286, 5.241], [6.618, 0.628, 7.857], [0.996, 7.208, 1.299], [7.247, 7.879, 8.136]]}}, "run_times": ["a learned potential's quench at 7 K/ps in LAMMPS, 4 melts to a run, 4 runs (399 to 400 atoms): 3,252 to 3,328 s each on 4 vCPUs (AMD EPYC).", "a learned potential's quench of 6 small cells in LAMMPS (78 atoms): 196 s on 4 vCPUs (AMD EPYC).", "r²SCAN relaxation, 6 runs (77 to 80 atoms): 27 to 79 s each on 16 vCPUs (Intel Xeon).", "r²SCAN single point, 6 runs (77 to 80 atoms): 9 to 16 s each on 16 vCPUs (Intel Xeon).", "HSE06 single point, 6 runs (77 to 80 atoms): 23 to 40 s each on 16 vCPUs (Intel Xeon)."]}